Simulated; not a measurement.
{"property": "local vibrational modes of a defect", "host": "α-quartz SiO₂", "formula": "SiO2", "defect": "Al on a site of Si paired with Sn on a site of Si", "symbol": "Al_Si–Sn_Si", "charge": "0", "space_group_of_the_host": "P3_221", "series": ["Local modes of Al on a site of Si paired with another defect, in α-quartz SiO₂", "Local modes of Al_Si–Sn_Si in α-quartz SiO₂, by charge", "Local modes of Al_Si–Sn_Si(0) across hosts"], "method": "Every value is calculated by DFT, and not measured, in the plane-wave PAW program VASP 6.6.1, and is in the meta-GGA r²SCAN unless it's under another method's name. The cell has 72 sites, on the lattice of r²SCAN in our DFT code, with one mean-value k-point, a cutoff of 500 eV and the PAW files Al, O_GW_new, Si and Sn_d. Each run began with a rough one in PBEsol. The form and spin that it starts from were the lowest at this charge in HSE06, in a search of many sites, shapes and spins in our DFT code, on an earlier build, in which this charge is stable for some Fermi levels. That leaves out states whose carrier spreads into the host's bands. Such a search misses a lower form in about 4% of cases. r²SCAN relaxed that start, and moved the light atom (Al#1) by ±0.02 Å along three axes. The other force constants began as the perfect supercell's in r²SCAN, with guessed springs for new bonds. Those that a local mode needs were then calculated, by further moves along it, until at least 95% of it lay along calculated moves. That analysis is by our own code. To compare methods, the screened hybrid HSE06 and the GGAs PBEsol and RPBE were each set to relax the defect in that cell, and to move it there along the highest of those modes, up to three (only the highest of a degenerate set), allowing for a small change in their shape. All keep that one lattice. Each method's own would change its values. There is no dispersion term, spin–orbit coupling, temperature or zero-point expansion of the lattice.", "lab_check": "For modes of heavier atoms, r²SCAN passed a check against 45 measured lines in semiconductors, with none in an oxide. It found no mode for one. Its harmonic values of the rest were 2.0% off on average and 9% at worst, and its changes between defects in one host were 8% off, with the right sign in 269 of the 270 that were over 3%. HSE06 was about 2% off, and PBEsol and RPBE 3 to 4% too low. Over both H and heavier atoms, 45 isotope shifts were 4.6% off. Most of the measured lines were read in abstracts, reviews and tables, and no mode in a gap of the host's bands was among them.", "known_error": "In 95 defects in oxides, nitrides and other crystals with wide gaps, a cell of about twice this size changed local modes by 0.5% on average and 2.6% at most, but for one that relaxed otherwise. A 2×2×2 k-mesh changed those of about 120 defects by 0.2% on average and 3% at most. Harder PAW files at 950 eV changed 115 defects' modes by 0.5% on average and 7% at most. Moving every atom changed three defects' by at most 0.2%. A mode near a band's edge can count as local in one cell and not in another, and one can be missed if it's weakly localised, above all in a gap, or if it lies mostly on a displaced neighbour. Under 1,000 cm⁻¹ HSE06's values, which come from its forces, are now and then rough. ", "definitions": "A local mode here lies outside the perfect crystal's phonon bands (over 1% above their top, or in a gap and 2.5% clear of them), and has at least 30% of its kinetic energy on the light atoms and their neighbours. The defect's other atoms may have modes of their own, which are given apart, and only where they were calculated and lie over 2% above the bands. The point group is that of the atoms within about 3 Å of the defect, to 0.05 Å. Modes that it makes degenerate are given as one, at their mean, since the cell's shape and its k-points can split them, and can lower the point group too. Wavenumbers are harmonic unless they're called anharmonic, and are for each element's commonest isotope. Whether a mode shows in infrared absorption or Raman scattering isn't calculated. A light atom's force constants and own wavenumbers are with every other atom held, along its three principal axes, and aren't lines of a spectrum. Its quartiles are those of the wavenumbers among which its kinetic energy along that axis is shared once all atoms move. Inside the host's bands these are rough, since they rest mostly on the perfect crystal's force constants, and are no sharp lines. A small v is a vacancy.", "structure_in_r²SCAN": {"shape": "One Al lies 0.34 Å from a 4-fold site of Si, with 4 O at 1.70 to 1.78 Å. One Sn lies on a 4-fold site of Si, with 4 O at 1.91 to 1.95 Å. Those two atoms are 3.34 Å apart.", "point_group": "C1", "atoms_Å": {"Al#1": "0.000 0.000 0.000", "O#2": "1.639 -0.015 0.467", "O#3": "-0.596 1.378 -0.825", "O#4": "-0.980 -0.763 1.216", "O#5": "-0.352 -1.194 -1.271", "Sn#6": "0.857 -2.556 -1.978", "Si#7": "-2.511 -0.583 1.694"}, "largest_force_left_eV/Å": 0.008}, "electrons_in_r²SCAN": {"net_spin_μB": 1, "moments_in_the_atoms'_spheres_μB": {"O#3": 0.11, "O#4": 0.23, "O#5": 0.44}, "least_gap_within_one_spin_at_the_k_point_eV": 0.37, "energies_of_other_net_spins_above_it_unrelaxed_eV": {"3 μB": 5.19}}, "top_of_the_host's_phonon_bands_in_r²SCAN": "1226 cm⁻¹, from the force constants of a perfect cell of 144 sites. Those lack the long-range field of the longest longitudinal optical waves, which may lie higher, or in a gap. Without that field a gap among the optical bands can also close, and a mode in it then isn't listed.", "local_modes": [{"r²SCAN_wavenumber_cm⁻¹": 1012, "degeneracy": 1, "lies": "in the gap between the host's phonon bands, from 861 to 1062 cm⁻¹", "motion": "It's mostly a motion of other atoms, with under a tenth of its kinetic energy on Al#1.", "shares_of_its_kinetic_energy": {"O#4": 0.64, "Si#7": 0.19, "Al#1": 0.07}, "moves_for_a_longest_of_1": {"Al#1": "0.14 0.13 -0.16", "O#2": "-0.07 0.03 -0.07", "O#4": "-0.87 -0.11 0.48", "Si#7": "0.39 -0.02 -0.14"}, "changes_of_bonds_with_those_moves": {"Al#1–O#2": -0.17, "Al#1–O#3": -0.18, "Al#1–O#4": 1.12}, "isotopes_in_r²SCAN": [{"change": "¹⁸O in place of ¹⁶O at O#4", "wavenumber_cm⁻¹": 974, "shift_cm⁻¹": -37.9}], "by_method_cm⁻¹": {"r²SCAN": 1012, "HSE06": 1062, "PBEsol": 996, "RPBE": 978}, "methods'_range_as_%_of_their_mean": 8.3}], "light_atoms_in_r²SCAN": [{"atom": "Al#1", "neighbours_Å": {"O#2": 1.704, "O#3": 1.713, "O#4": 1.738, "O#5": 1.78}, "principal_axes": [{"axis": "-0.89 0.23 -0.40", "force_constant_eV/Å²": 36.7, "own_wavenumber_cm⁻¹": 608, "quartiles_cm⁻¹": [270, 580, 730]}, {"axis": "0.42 0.76 -0.50", "force_constant_eV/Å²": 25.5, "own_wavenumber_cm⁻¹": 507, "quartiles_cm⁻¹": [170, 440, 570]}, {"axis": "-0.19 0.61 0.77", "force_constant_eV/Å²": 15.0, "own_wavenumber_cm⁻¹": 389, "quartiles_cm⁻¹": [220, 270, 420]}]}], "bonds_by_method_Å": {"mean from Al#1 to O#2, O#3 and O#4": {"r²SCAN": 1.719, "HSE06": 1.703, "PBEsol": 1.733, "RPBE": 1.737}}, "host_crystal": {"primitive_cell_Å": ["4.9192 0.0000 0.0000", "-2.4596 4.2602 0.0000", "0.0000 0.0000 5.4160"], "supercell_matrices": {"72 sites": [[-1, -2, -1], [1, 2, -1], [2, 0, -1]]}}, "run_times": ["r²SCAN relaxation, force constants and local modes, in VASP, in the small cell (72 atoms): 6,181 s on 16 vCPUs (AMD EPYC).", "HSE06 relaxation and displacements, in VASP, in the small cell (72 atoms): 4,489 s on 32 vCPUs (AMD EPYC).", "PBEsol relaxation and displacements, in VASP, in the small cell (72 atoms): 1,058 s on 16 vCPUs (AMD EPYC).", "RPBE relaxation and displacements, in VASP, in the small cell (72 atoms): 936 s on 16 vCPUs (AMD EPYC).", "r²SCAN single point at another spin, in VASP, in the small cell (72 atoms): 169 s on 16 vCPUs (AMD EPYC)."]}